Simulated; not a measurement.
{"series": "Wet etching by HO₂⁻, as an oxidant, with 3 further water molecules: Si(OH)₃ bound to a bridging C", "what_changes": "the group that leaves", "about": "These values are gathered from the members' own records, and the series may have further members that aren't given here. A pair of members is compared in the methods that have both. The methods disagree on it if two put it in opposite orders, each by more than any stated margin, and it's otherwise too close to tell if one is within that margin. Signs are counted likewise. A percentage is null where the mean size is within the margin. Agreement between methods doesn't show that they're right.", "quantities": [{"quantity": "the free-energy barrier at 25 °C, in kJ/mol, as the largest rise from the separate reactants, their complex or an intermediate", "methods_and_checks": ["Each cluster is a free molecule, whose name gives the bond that breaks after a dash, or as atoms 1 and 2 of its SMILES, and one step's rate isn't a film's etch rate. The functionals' values are def2-TZVPD single points by PySCF 2.15.1, in SMD water unless another continuum is named, on B3LYP-D4's structures, which a learned potential proposed, and with B3LYP-D4's vibrations. Any CCSD(T) is Psi4 1.11's DLPNO, with MP2's correction to the basis limit and ωB97M-V's solvation. The separate reactants are the cluster alone, and the etchant with its waters, each at 1 mol/L but for water, which is pure. Every method's barrier is along the path whose top is the lowest found by ωB97M-V, though it may start from a minimum beside that path, and every method's highest free energy is on that same path, which needn't be the lowest by the other methods. These calculations missed their check against measurements. ωB97M-V's barriers are 13 kJ/mol (17%) off on average for molecules in water, and order 49 of 53 clearly different pairs rightly, but its differences are about as far off as the measured ones are large. Against films' etch rates it's 27 kJ/mol (30%) off for Si, Ge and their compounds, and 44 (54%) too low for metals' oxides. It orders only 24 of 35 clear pairs of films rightly, and wrongly makes nitride faster than silica in dilute HF, and Ge slower than Si in H₂O₂.", "In our oxidations by peroxides, ωB97M-V is on average 14 kJ/mol (about 12% of the barrier) above CCSD(T) at 100 highest saddles whose O–O is over 1.7 Å, by up to 49, but on average level with it at 292 shorter ones. So a barrier with a long O–O is probably too high, and its choice between two mechanisms with unlike O–O lengths is unreliable.", "The products' complex is the lowest oxidised form that was found, which may lie further steps beyond the last saddle."], "members": [{"member": "Si(OH)₃–CH₃", "note": "Oxidation in several steps.", "ωB97M-V": 133.0, "PBE0-D3(BJ)": 114.4, "r²SCAN-D4": 74.9, "LC-ωPBE-D3(BJ)": 164.0, "CCSD(T)": 112.0, "ωB97M-V in C-PCM": 126.1}, {"member": "Si(OH)₃–CH₂SiH₃", "note": "Oxidation in several steps.", "ωB97M-V": 128.0, "PBE0-D3(BJ)": 114.5, "r²SCAN-D4": 74.9, "LC-ωPBE-D3(BJ)": 160.0, "ωB97M-V in C-PCM": 118.6}], "agreement": {"margin": 4.0, "all methods": {"on_each_member's_sign": {"agree": 2, "disagree": 0}, "on_each_pair's_order": {"agree": 0, "disagree": 0, "too_close_to_tell": 1}}, "PBE0-D3(BJ) against ωB97M-V": {"on_each_member's_sign": {"agree": 2, "disagree": 0}, "on_each_pair's_order": {"agree": 0, "disagree": 0, "too_close_to_tell": 1}, "mean_difference": -16.0, "mean_absolute_difference_as_percent_of_the_mean_size": 12.3, "mean_absolute_difference_in_changes_between_members_as_percent_of_their_mean_size": 102.0}, "r²SCAN-D4 against ωB97M-V": {"on_each_member's_sign": {"agree": 2, "disagree": 0}, "on_each_pair's_order": {"agree": 0, "disagree": 0, "too_close_to_tell": 1}, "mean_difference": -55.6, "mean_absolute_difference_as_percent_of_the_mean_size": 42.6, "mean_absolute_difference_in_changes_between_members_as_percent_of_their_mean_size": 100.0}, "LC-ωPBE-D3(BJ) against ωB97M-V": {"on_each_member's_sign": {"agree": 2, "disagree": 0}, "on_each_pair's_order": {"agree": 0, "disagree": 0, "too_close_to_tell": 1}, "mean_difference": 31.5, "mean_absolute_difference_as_percent_of_the_mean_size": 24.1, "mean_absolute_difference_in_changes_between_members_as_percent_of_their_mean_size": 20.0}, "ωB97M-V in C-PCM against ωB97M-V": {"on_each_member's_sign": {"agree": 2, "disagree": 0}, "on_each_pair's_order": {"agree": 1, "disagree": 0}, "mean_difference": -8.15, "mean_absolute_difference_as_percent_of_the_mean_size": 6.2, "mean_absolute_difference_in_changes_between_members_as_percent_of_their_mean_size": 50.0}}}, {"quantity": "the path's highest free energy above the separate reactants at 25 °C, in kJ/mol", "methods_and_checks": ["Each cluster is a free molecule, whose name gives the bond that breaks after a dash, or as atoms 1 and 2 of its SMILES, and one step's rate isn't a film's etch rate. The functionals' values are def2-TZVPD single points by PySCF 2.15.1, in SMD water unless another continuum is named, on B3LYP-D4's structures, which a learned potential proposed, and with B3LYP-D4's vibrations. Any CCSD(T) is Psi4 1.11's DLPNO, with MP2's correction to the basis limit and ωB97M-V's solvation. The separate reactants are the cluster alone, and the etchant with its waters, each at 1 mol/L but for water, which is pure. Every method's barrier is along the path whose top is the lowest found by ωB97M-V, though it may start from a minimum beside that path, and every method's highest free energy is on that same path, which needn't be the lowest by the other methods. These calculations missed their check against measurements. ωB97M-V's barriers are 13 kJ/mol (17%) off on average for molecules in water, and order 49 of 53 clearly different pairs rightly, but its differences are about as far off as the measured ones are large. Against films' etch rates it's 27 kJ/mol (30%) off for Si, Ge and their compounds, and 44 (54%) too low for metals' oxides. It orders only 24 of 35 clear pairs of films rightly, and wrongly makes nitride faster than silica in dilute HF, and Ge slower than Si in H₂O₂.", "In our oxidations by peroxides, ωB97M-V is on average 14 kJ/mol (about 12% of the barrier) above CCSD(T) at 100 highest saddles whose O–O is over 1.7 Å, by up to 49, but on average level with it at 292 shorter ones. So a barrier with a long O–O is probably too high, and its choice between two mechanisms with unlike O–O lengths is unreliable.", "The products' complex is the lowest oxidised form that was found, which may lie further steps beyond the last saddle."], "members": [{"member": "Si(OH)₃–CH₃", "ωB97M-V": 133.0, "PBE0-D3(BJ)": 114.4, "r²SCAN-D4": 72.5, "LC-ωPBE-D3(BJ)": 164.0, "CCSD(T)": 112.0, "ωB97M-V in C-PCM": 124.4}, {"member": "Si(OH)₃–CH₂SiH₃", "ωB97M-V": 128.0, "PBE0-D3(BJ)": 111.8, "r²SCAN-D4": 70.1, "LC-ωPBE-D3(BJ)": 160.0, "ωB97M-V in C-PCM": 115.7}], "agreement": {"margin": 4.0, "all methods": {"on_each_member's_sign": {"agree": 2, "disagree": 0}, "on_each_pair's_order": {"agree": 0, "disagree": 0, "too_close_to_tell": 1}}, "PBE0-D3(BJ) against ωB97M-V": {"on_each_member's_sign": {"agree": 2, "disagree": 0}, "on_each_pair's_order": {"agree": 0, "disagree": 0, "too_close_to_tell": 1}, "mean_difference": -17.4, "mean_absolute_difference_as_percent_of_the_mean_size": 13.3, "mean_absolute_difference_in_changes_between_members_as_percent_of_their_mean_size": 48.0}, "r²SCAN-D4 against ωB97M-V": {"on_each_member's_sign": {"agree": 2, "disagree": 0}, "on_each_pair's_order": {"agree": 0, "disagree": 0, "too_close_to_tell": 1}, "mean_difference": -59.2, "mean_absolute_difference_as_percent_of_the_mean_size": 45.4, "mean_absolute_difference_in_changes_between_members_as_percent_of_their_mean_size": 52.0}, "LC-ωPBE-D3(BJ) against ωB97M-V": {"on_each_member's_sign": {"agree": 2, "disagree": 0}, "on_each_pair's_order": {"agree": 0, "disagree": 0, "too_close_to_tell": 1}, "mean_difference": 31.5, "mean_absolute_difference_as_percent_of_the_mean_size": 24.1, "mean_absolute_difference_in_changes_between_members_as_percent_of_their_mean_size": 20.0}, "ωB97M-V in C-PCM against ωB97M-V": {"on_each_member's_sign": {"agree": 2, "disagree": 0}, "on_each_pair's_order": {"agree": 1, "disagree": 0}, "mean_difference": -10.4, "mean_absolute_difference_as_percent_of_the_mean_size": 8.0, "mean_absolute_difference_in_changes_between_members_as_percent_of_their_mean_size": 74.0}}}]}